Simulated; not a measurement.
{"subject": "Diffusion of Al along the Σ11 (113)[1-10] symmetric tilt boundary of Mo (bcc)", "series": ["Solutes and the host's own atoms diffusing along the Σ11 (113)[1-10] symmetric tilt boundary of Mo (bcc), in which the moving element changes", "Diffusion of Al along grain boundaries of Mo (bcc), in which the boundary changes", "Diffusion of Al along the Σ11 (113)[1-10] symmetric tilt boundary of metals, in which the host changes"], "method": "Plane-wave PAW r²SCAN, at a cutoff of 450 eV, with no spin–orbit coupling, zero-point energy, tunnelling or entropy. The periodic cell has 168 sites and one defect, 10.0 Å from its images. Its size is fixed, as are the atoms at its second boundary, 13.6 Å away. The perfect crystal's cell has 128 sites, and meshes that are about as dense. A learned potential proposed the defect's forms and the hops between them, some of several atoms at once, within about 4.5 Å of the boundary. An optimiser of ours then relaxed on r²SCAN's forces the forms that might be lowest, and the forms and saddles of the lowest routes, aiming at 0.03 eV/Å, on 4 k-points and with a Gaussian smearing of 0.25 eV. Those runs had no spin. It passed by those of the host's hops that the potential, corrected by the case's DFT results, put about 0.3 eV or more under their route's top. Hops in which atoms pass from site to site in a ring round the cell were left out. Each relaxed hop was traced from end to end, in steps that move no atom by more than about 1 Å, so a short one may have no points but its ends and its top. No frequencies were calculated. Each energy is a single point on 22 k-points, with a search for lower electronic states, extrapolated from a smearing of 0.15 eV. There the program solves a few k-points and interpolates to the rest, and the search's trials take a coarser mesh. The other methods are such single points on r²SCAN's deciding structures, on 22 k-points, scaled to their own volume of Mo: PBEsol (300 eV, lengths × 0.9932) and RPBE (300 eV, lengths × 1.008). Lengths, charges and moments are r²SCAN's. A route is a chain of hops that carries Al on without end, at least partly along the named direction, and its migration barrier is its highest point over that defect's lowest form. A guest and its vacancy or extra atom travel together, within about half the cell's width, so routes on which they part are left out. Each activation energy counts from the lowest state in its own cell, so where the boundary binds the mover it can have a higher one than the crystal and still carry more. An activation energy adds the cost of forming that defect from the lowest state of Al in the same cell, with the host's atoms taken from or given to the perfect crystal.", "known_errors": "In random cases without a gap, a second search, twice as hard and on another potential, changed the easiest direction's value by 0.03 eV on average (2% of the mean value), and by over 0.1 eV in 4 of 32, and the other direction's by 0.02 eV on average (1% of the mean value), and by over 0.1 eV in 3 of 32. In tests, mostly of metals' grain boundaries, a new search in a cell of about twice the area changed the easiest direction's value by 0.15 eV on average (8% of the mean value), and by over 0.1 eV in 7 of 12, and the other direction's by 0.13 eV on average (6% of the mean value), and by over 0.1 eV in 3 of 11. One ordered boundary or interface at 0 K isn't a real one, which is more disordered and has many routes.", "lab_check": "This sort missed its lab check, of activation energies in metals. Differences between guests in one metal were off by 0.41 eV, or 148% of their measured size. Differences between metals' self-diffusion were off by 0.50 eV, or 54% of their measured size. Most guests' measurements are of the triple product, which includes segregation, and were compared with the route's top over the guest in the perfect crystal. The median of three of our higher-energy boundaries stood for a polycrystal. Each was taken in its easiest direction, though a real polycrystal needs the harder ones too.", "clean_boundary": {"method": "r²SCAN", "crystal": "bcc", "sigma": 11, "disorientation_deg": 50.48, "energy_J_m2": 2.032, "excess_volume_A": 0.28, "work_of_separation_J_m2": 4.6, "roomiest_hole_radius_A": 2.22, "roomiest_hole_radius_in_the_bulk_A": 1.76, "repeat_in_coincidence_cells": 1, "found_by": "A search of 5,109 trials on interatomic potentials, ranked by the learned PET-MAD, varied the grains' slide, the boundary's number of atoms and its repeat, at the crystal's composition. r²SCAN relaxed the lowest candidates, and this is the lowest of those that ended soundly, or the simplest that ties with it."}, "in_the_perfect_crystal": [{"defect": "Al on a site", "searched": {"PET-MAD": {"starts": 5, "forms": 1}, "r²SCAN": {"forms": 1}}, "forms": [{"form": "A", "Al": {"neighbours_A": {"Mo": [2.76, 2.76, 2.76, 2.76, 2.76, 2.76, 2.76, 2.76, 3.11, 3.11, 3.11, 3.11, 3.11, 3.11]}, "next_atom_beyond_those_A": 4.46, "Voronoi_volume_A3": 15.9, "from_the_nearest_Mo_site_A": 0.0, "Bader_charge_e": 1.03}, "over_the_lowest_form_eV": {"r²SCAN": 0.0}}], "lowest_form_over_the_lowest_state_of_Al_here_eV": {"r²SCAN": 0.0, "PBEsol": 0.0, "RPBE": 0.0}}, {"defect": "Al in place of Mo, with one Mo vacancy", "searched": {"PET-MAD": {"starts": 25, "forms": 7, "paths": 24}, "r²SCAN": {"forms": 8, "paths": 5, "further_tops_looked_at": 4}}, "forms": [{"form": "A", "Al": {"neighbours_A": {"Mo": [2.73, 2.73, 2.73, 2.78, 2.78, 2.78, 2.86, 3.03, 3.03, 3.03, 3.18, 3.18, 3.18]}, "next_atom_beyond_those_A": 4.33, "Voronoi_volume_A3": 17.6, "from_the_nearest_Mo_site_A": 0.13, "Bader_charge_e": 0.94}, "emptiest_Mo_site_before_it_was_emptied": {"neighbours_A": {"Mo": [2.73, 2.73, 2.73, 2.73, 2.73, 2.73, 2.73, 2.73, 3.15, 3.15, 3.15, 3.15, 3.15, 3.15]}, "next_atom_beyond_those_A": 4.46, "Voronoi_volume_A3": 15.6}, "nearest_atom_to_that_site_now_A": 2.6, "Al_to_that_A": 2.6, "over_the_lowest_form_eV": {"r²SCAN": 0.0}}, {"form": "B", "Al": {"neighbours_A": {"Mo": [2.76, 2.76, 2.76, 2.76, 2.76, 2.76, 2.76, 2.77, 3.11, 3.11, 3.11, 3.11, 3.11, 3.11]}, "next_atom_beyond_those_A": 4.46, "Voronoi_volume_A3": 15.9, "from_the_nearest_Mo_site_A": 0.01, "Bader_charge_e": 1.02}, "emptiest_Mo_site_before_it_was_emptied": {"neighbours_A": {"Mo": [2.73, 2.73, 2.73, 2.73, 2.73, 2.73, 2.73, 2.73, 3.15, 3.15, 3.15, 3.15, 3.15, 3.15]}, "next_atom_beyond_those_A": 4.46, "Voronoi_volume_A3": 15.6}, "nearest_atom_to_that_site_now_A": 2.7, "Al_to_that_A": 5.22, "over_the_lowest_form_eV": {"r²SCAN": 0.08}}, {"form": "C", "Al": {"neighbours_A": {"Mo": [2.75, 2.76, 2.76, 2.76, 2.76, 2.76, 2.76, 2.76, 3.1, 3.1, 3.1, 3.1, 3.11]}, "next_atom_beyond_those_A": 4.44, "Voronoi_volume_A3": 16.2, "from_the_nearest_Mo_site_A": 0.0, "Bader_charge_e": 0.92}, "emptiest_Mo_site_before_it_was_emptied": {"neighbours_A": {"Mo": [2.73, 2.73, 2.73, 2.73, 2.73, 2.73, 2.73, 2.73, 3.15, 3.15, 3.15, 3.15, 3.15, 3.15]}, "next_atom_beyond_those_A": 4.46, "Voronoi_volume_A3": 15.6}, "nearest_atom_to_that_site_now_A": 2.71, "Al_to_that_A": 3.15, "over_the_lowest_form_eV": {"r²SCAN": 0.32}}], "lowest_form_over_the_lowest_state_of_Al_here_eV": {"r²SCAN": 2.97, "PBEsol": 2.89, "RPBE": 2.67}, "main_hops": [{"hop": 1, "between_forms": ["A", "A"], "atoms_that_move_A": [["Al", 2.47]], "Al_at_the_top": {"neighbours_A": {"Mo": [2.66, 2.66, 2.66, 2.66, 2.66, 2.66]}, "next_atom_beyond_those_A": 3.39, "Voronoi_volume_A3": 19.4, "Bader_charge_e": 1.1}, "top_over_its_two_ends_eV": {"r²SCAN": [0.77, 0.77]}, "top_over_the_lowest_form_eV": {"r²SCAN": 0.77}}, {"hop": 2, "between_forms": ["A", "C"], "atoms_that_move_A": [["Mo", 2.68]], "Mo_at_the_top": {"neighbours_A": {"Mo": [2.64, 2.65, 2.66, 2.69, 2.69], "Al": [2.7]}, "next_atom_beyond_those_A": 3.28, "Voronoi_volume_A3": 19.2, "Bader_charge_e": -0.08}, "top_over_its_two_ends_eV": {"r²SCAN": [1.48, 1.16]}, "top_over_the_lowest_form_eV": {"r²SCAN": 1.48}}], "lowest_route_in_any_direction": {"hops_in_a_repeat": 5, "repeat_A": 2.74, "highest_hop": 2, "migration_barrier_eV": {"r²SCAN": 1.48, "PBEsol": 1.38, "RPBE": 1.31}}}, {"defect": "Al as an interstitial, or on a site beside an interstitial Mo atom", "not_calculated": "The learned potential put this defect's forms, and any routes that it found, over 1 eV above another's."}], "at_the_boundary": [{"defect": "Al on a site", "searched": {"PET-MAD": {"starts": 34, "forms": 18}, "r²SCAN": {"forms": 1}}, "forms": [{"form": "A", "Al": {"height_A": 0.16, "neighbours_A": {"Mo": [2.54, 2.56, 2.66, 2.66, 2.67, 2.67, 2.69, 2.86, 2.88, 2.95, 2.95]}, "next_atom_beyond_those_A": 4.18, "Voronoi_volume_A3": 14.7, "from_the_nearest_Mo_site_A": 0.14, "Bader_charge_e": 1.25}, "over_the_lowest_form_eV": {"r²SCAN": 0.0}}], "lowest_form_over_the_lowest_state_of_Al_here_eV": {"r²SCAN": 0.0, "PBEsol": 0.0, "RPBE": 0.0}}, {"defect": "Al in place of Mo, with one Mo vacancy", "searched": {"PET-MAD": {"starts": 292, "forms": 313, "paths": 681}, "r²SCAN": {"forms": 40, "paths": 21, "further_tops_looked_at": 44}}, "forms": [{"form": "A", "Al": {"height_A": 0.17, "neighbours_A": {"Mo": [2.53, 2.56, 2.64, 2.65, 2.66, 2.67, 2.67, 2.82, 2.87, 2.99, 3.0]}, "next_atom_beyond_those_A": 4.12, "Voronoi_volume_A3": 14.6, "from_the_nearest_Mo_site_A": 0.16, "Bader_charge_e": 1.26}, "emptiest_Mo_site_before_it_was_emptied": {"height_A": 0.16, "neighbours_A": {"Mo": [2.47, 2.52, 2.69, 2.69, 2.69, 2.69, 2.78, 2.97, 2.98, 2.98, 2.98]}, "next_atom_beyond_those_A": 4.09, "Voronoi_volume_A3": 15.1}, "nearest_atom_to_that_site_now_A": 1.92, "Al_to_that_A": 4.46, "over_the_lowest_form_eV": {"r²SCAN": 0.0}}, {"form": "B", "Al": {"height_A": 3.33, "neighbours_A": {"Mo": [2.61, 2.67, 2.7, 2.74, 2.77, 2.79, 2.81, 2.97, 3.06, 3.12, 3.12, 3.24]}, "next_atom_beyond_those_A": 3.44, "Voronoi_volume_A3": 16.7, "from_the_nearest_Mo_site_A": 0.09, "Bader_charge_e": 1.0}, "emptiest_Mo_site_before_it_was_emptied": {"height_A": 1.97, "neighbours_A": {"Mo": [2.47, 2.57, 2.68, 2.71, 2.71, 2.84, 3.03, 3.03, 3.11]}, "next_atom_beyond_those_A": 3.16, "Voronoi_volume_A3": 16.6}, "nearest_atom_to_that_site_now_A": 1.33, "Al_to_that_A": 2.66, "host_atoms_well_off_their_sites": 1, "over_the_lowest_form_eV": {"r²SCAN": 0.7}}, {"form": "C", "Al": {"height_A": 1.93, "neighbours_A": {"Mo": [2.52, 2.6, 2.67, 2.72, 2.76, 2.9, 2.9, 2.99, 3.1, 3.11, 3.14, 3.19]}, "next_atom_beyond_those_A": 4.08, "Voronoi_volume_A3": 16.5, "from_the_nearest_Mo_site_A": 0.14, "Bader_charge_e": 1.04}, "emptiest_Mo_site_before_it_was_emptied": {"height_A": 1.11, "neighbours_A": {"Mo": [2.58, 2.58, 2.67, 2.67, 2.69, 2.69, 2.74, 3.01, 3.16, 3.16, 3.17, 3.25, 3.25]}, "next_atom_beyond_those_A": 3.84, "Voronoi_volume_A3": 15.8}, "nearest_atom_to_that_site_now_A": 2.41, "Al_to_that_A": 3.28, "over_the_lowest_form_eV": {"r²SCAN": 0.78}}, {"form": "D", "Al": {"height_A": 1.23, "neighbours_A": {"Mo": [2.73, 2.75, 2.76, 2.8, 2.8, 2.84, 2.9, 2.99, 3.0]}, "next_atom_beyond_those_A": 3.34, "Voronoi_volume_A3": 18.8, "from_the_nearest_Mo_site_A": 0.29, "Bader_charge_e": 0.81}, "emptiest_Mo_site_before_it_was_emptied": {"height_A": 1.11, "neighbours_A": {"Mo": [2.58, 2.58, 2.67, 2.67, 2.69, 2.69, 2.74, 3.01, 3.16, 3.16, 3.17, 3.25, 3.25]}, "next_atom_beyond_those_A": 3.84, "Voronoi_volume_A3": 15.8}, "nearest_atom_to_that_site_now_A": 2.44, "Al_to_that_A": 2.46, "over_the_lowest_form_eV": {"r²SCAN": 0.99}}, {"form": "E", "Al": {"height_A": 1.18, "neighbours_A": {"Mo": [2.62, 2.64, 2.66, 2.66, 2.67, 2.75, 2.75, 2.81, 2.81, 3.2, 3.21, 3.28]}, "next_atom_beyond_those_A": 3.97, "Voronoi_volume_A3": 15.8, "from_the_nearest_Mo_site_A": 1.3, "Bader_charge_e": 1.39}, "emptiest_Mo_site_before_it_was_emptied": {"height_A": 1.46, "neighbours_A": {"Mo": [2.58, 2.58, 2.67, 2.67, 2.69, 2.69, 2.72, 2.91, 3.02, 3.16, 3.16, 3.27, 3.27]}, "next_atom_beyond_those_A": 3.91, "Voronoi_volume_A3": 15.4}, "nearest_atom_to_that_site_now_A": 1.52, "Al_to_that_A": 3.04, "host_atoms_well_off_their_sites": 2, "over_the_lowest_form_eV": {"r²SCAN": 1.21}}, {"form": "F", "Al": {"height_A": 2.09, "neighbours_A": {"Mo": [2.56, 2.57, 2.78, 2.81, 2.82, 2.86, 2.9, 2.94, 3.19]}, "next_atom_beyond_those_A": 3.21, "Voronoi_volume_A3": 18.5, "from_the_nearest_Mo_site_A": 0.32, "Bader_charge_e": 0.96}, "emptiest_Mo_site_before_it_was_emptied": {"height_A": 3.32, "neighbours_A": {"Mo": [2.58, 2.67, 2.71, 2.71, 2.73, 2.73, 2.75, 2.79, 3.12, 3.13, 3.13, 3.18, 3.18]}, "next_atom_beyond_those_A": 4.0, "Voronoi_volume_A3": 15.6}, "nearest_atom_to_that_site_now_A": 2.39, "Al_to_that_A": 2.39, "over_the_lowest_form_eV": {"r²SCAN": 1.73}}], "lowest_form_over_the_lowest_state_of_Al_here_eV": {"r²SCAN": 1.26, "PBEsol": 1.24, "RPBE": 1.19}, "main_hops": [{"hop": 1, "between_forms": ["one that isn't listed", "one that isn't listed"], "atoms_that_move_A": [["Mo", 2.32]], "Mo_at_the_top": {"height_A": 0.81, "neighbours_A": {"Mo": [2.35, 2.49, 2.54, 2.71, 2.81, 2.9]}, "next_atom_beyond_those_A": 3.07, "Voronoi_volume_A3": 17.3, "Bader_charge_e": -0.1}, "top_over_the_lowest_form_eV": {"r²SCAN": 1.71}}, {"hop": 2, "between_forms": ["B", "F"], "atoms_that_move_A": [["Al", 2.35], ["Mo", 1.24]], "Al_at_the_top": {"height_A": 2.09, "neighbours_A": {"Mo": [2.56, 2.57, 2.78, 2.81, 2.82, 2.86, 2.9, 2.94, 3.19]}, "next_atom_beyond_those_A": 3.21, "Voronoi_volume_A3": 18.5, "Bader_charge_e": 0.96}, "top": "Its higher end, as no barrier was found between the two.", "top_over_its_two_ends_eV": {"r²SCAN": [1.03, 0.0]}, "top_over_the_lowest_form_eV": {"r²SCAN": 1.73}}, {"hop": 3, "between_forms": ["C", "F"], "atoms_that_move_A": [["Mo", 2.32]], "Mo_at_the_top": {"height_A": 1.45, "neighbours_A": {"Mo": [2.65, 2.67, 2.72, 2.76, 2.77, 2.89, 2.91, 3.03, 3.12], "Al": [2.86]}, "next_atom_beyond_those_A": 3.61, "Voronoi_volume_A3": 18.5, "Bader_charge_e": 0.01}, "top_over_its_two_ends_eV": {"r²SCAN": [1.0, 0.05]}, "top_over_the_lowest_form_eV": {"r²SCAN": 1.78}}, {"hop": 4, "between_forms": ["one that isn't listed", "one that isn't listed"], "atoms_that_move_A": [["Mo", 2.37]], "Mo_at_the_top": {"height_A": 0.81, "neighbours_A": {"Mo": [2.37, 2.43, 2.56, 2.72, 2.81, 2.96]}, "next_atom_beyond_those_A": 3.05, "Voronoi_volume_A3": 17.5, "Bader_charge_e": -0.08}, "top_over_the_lowest_form_eV": {"r²SCAN": 1.97}}, {"hop": 5, "between_forms": ["D", "E"], "atoms_that_move_A": [["Mo", 1.73], ["Mo", 1.38], ["Al", 1.01]], "Al_at_the_top": {"height_A": 1.13, "neighbours_A": {"Mo": [2.67, 2.7, 2.73, 2.73, 2.74, 2.74, 2.84]}, "next_atom_beyond_those_A": 3.15, "Voronoi_volume_A3": 17.8, "Bader_charge_e": 1.04}, "top_over_its_two_ends_eV": {"r²SCAN": [1.06, 0.83]}, "top_over_the_lowest_form_eV": {"r²SCAN": 2.04}}], "lowest_route_along_[1-10]": {"hops_in_a_repeat": 10, "repeat_A": {"[1-10]": 4.46, "[33-2]": 0.0}, "highest_hop": 3, "migration_barrier_eV": {"r²SCAN": 1.78, "PBEsol": 1.62, "RPBE": 1.49}}, "lowest_route_along_[33-2]": {"hops_in_a_repeat": 24, "repeat_A": {"[1-10]": 2.23, "[33-2]": 7.39}, "highest_hop": 5, "migration_barrier_eV": {"r²SCAN": 2.04, "PBEsol": 1.82, "RPBE": 1.71}}}, {"defect": "Al as an interstitial, or on a site beside an interstitial Mo atom", "searched": {"PET-MAD": {"starts": 236, "forms": 110, "paths": 1469}, "r²SCAN": {"forms": 15, "paths": 12, "further_tops_looked_at": 26}}, "forms": [{"form": "A", "Al": {"height_A": 1.08, "neighbours_A": {"Mo": [2.45, 2.52, 2.61, 2.61, 2.61, 2.65, 2.65, 2.75]}, "next_atom_beyond_those_A": 3.03, "Voronoi_volume_A3": 14.7, "from_the_nearest_Mo_site_A": 1.32, "Bader_charge_e": 1.37}, "host_atoms_well_off_their_sites": 2, "over_the_lowest_form_eV": {"r²SCAN": 0.0}}, {"form": "B", "Al": {"height_A": 1.11, "neighbours_A": {"Mo": [2.67, 2.68, 2.68, 2.71, 2.71, 2.73, 2.78, 2.8, 2.9, 2.97, 3.1, 3.1, 3.29, 3.3]}, "next_atom_beyond_those_A": 4.26, "Voronoi_volume_A3": 15.4, "from_the_nearest_Mo_site_A": 0.04, "Bader_charge_e": 1.2}, "Mo_atom_farthest_off_a_site": {"height_A": 0.78, "neighbours_A": {"Mo": [2.44, 2.51, 2.57, 2.7, 2.71, 2.87, 2.99, 2.99, 3.04, 3.04, 3.11]}, "next_atom_beyond_those_A": 3.85, "Voronoi_volume_A3": 15.7, "from_the_nearest_Mo_site_A": 1.44}, "Al_to_that_A": 4.26, "host_atoms_well_off_their_sites": 4, "over_the_lowest_form_eV": {"r²SCAN": 0.51}}, {"form": "C", "Al": {"height_A": 1.44, "neighbours_A": {"Mo": [2.35, 2.46, 2.57, 2.58, 2.65, 2.65]}, "next_atom_beyond_those_A": 3.02, "Voronoi_volume_A3": 15.0, "from_the_nearest_Mo_site_A": 1.06, "Bader_charge_e": 1.24}, "Mo_atom_farthest_off_a_site": {"height_A": 0.89, "neighbours_A": {"Al": [2.35], "Mo": [2.42, 2.63, 2.64, 2.69, 2.81, 2.96]}, "next_atom_beyond_those_A": 2.99, "Voronoi_volume_A3": 15.6, "from_the_nearest_Mo_site_A": 1.3}, "Al_to_that_A": 2.35, "host_atoms_well_off_their_sites": 1, "over_the_lowest_form_eV": {"r²SCAN": 0.54}}, {"form": "D", "Al": {"height_A": 0.18, "neighbours_A": {"Mo": [2.49, 2.5, 2.5, 2.54, 2.58, 2.6, 2.8, 2.84]}, "next_atom_beyond_those_A": 3.4, "Voronoi_volume_A3": 15.1, "from_the_nearest_Mo_site_A": 1.54, "Bader_charge_e": 1.3}, "host_atoms_well_off_their_sites": 1, "over_the_lowest_form_eV": {"r²SCAN": 0.55}}, {"form": "E", "Al": {"height_A": 1.52, "neighbours_A": {"Mo": [2.59, 2.68, 2.69, 2.73, 2.73, 2.73, 2.87, 2.87, 3.03, 3.05, 3.05, 3.1, 3.34, 3.34]}, "next_atom_beyond_those_A": 4.32, "Voronoi_volume_A3": 15.6, "from_the_nearest_Mo_site_A": 0.29, "Bader_charge_e": 1.15}, "Mo_atom_farthest_off_a_site": {"height_A": 0.79, "neighbours_A": {"Mo": [2.4, 2.52, 2.71, 2.72, 2.89, 3.01, 3.01, 3.02, 3.02, 3.15], "Al": [2.59]}, "next_atom_beyond_those_A": 3.84, "Voronoi_volume_A3": 15.8, "from_the_nearest_Mo_site_A": 1.44}, "Al_to_that_A": 2.59, "host_atoms_well_off_their_sites": 4, "over_the_lowest_form_eV": {"r²SCAN": 1.1}}, {"form": "F", "Al": {"height_A": 1.64, "neighbours_A": {"Mo": [2.39, 2.49, 2.56, 2.71, 2.71, 2.81, 2.81, 2.9, 2.9]}, "next_atom_beyond_those_A": 3.17, "Voronoi_volume_A3": 15.1, "from_the_nearest_Mo_site_A": 0.6, "Bader_charge_e": 1.21}, "Mo_atom_farthest_off_a_site": {"height_A": 0.08, "neighbours_A": {"Al": [2.39], "Mo": [2.45, 2.45, 2.56, 2.57, 2.65, 2.76, 3.06, 3.07]}, "next_atom_beyond_those_A": 3.51, "Voronoi_volume_A3": 14.6, "from_the_nearest_Mo_site_A": 1.79}, "Al_to_that_A": 2.39, "host_atoms_well_off_their_sites": 1, "over_the_lowest_form_eV": {"r²SCAN": 1.11}}], "lowest_form_over_the_lowest_state_of_Al_here_eV": {"r²SCAN": 0.99, "PBEsol": 0.97, "RPBE": 0.92}, "main_hops": [{"hop": 1, "between_forms": ["D", "C"], "atoms_that_move_A": [["Al", 3.27], ["Mo", 1.09], ["Mo", 1.05]], "Al_at_the_top": {"height_A": 0.93, "neighbours_A": {"Mo": [2.35, 2.43, 2.53, 2.66, 2.71, 2.73]}, "next_atom_beyond_those_A": 2.99, "Voronoi_volume_A3": 15.7, "Bader_charge_e": 1.3}, "top_over_its_two_ends_eV": {"r²SCAN": [0.41, 0.41]}, "top_over_the_lowest_form_eV": {"r²SCAN": 0.96}}, {"hop": 2, "between_forms": ["A", "B"], "atoms_that_move_A": [["Mo", 1.45], ["Mo", 1.4], ["Mo", 1.35], ["Al", 1.28], ["Mo", 1.21], ["Mo", 1.2]], "Al_at_the_top": {"height_A": 1.11, "neighbours_A": {"Mo": [2.66, 2.67, 2.68, 2.69, 2.7, 2.71, 2.71, 2.88, 2.96, 3.12, 3.12, 3.26, 3.28, 3.39]}, "next_atom_beyond_those_A": 4.32, "Voronoi_volume_A3": 15.7, "Bader_charge_e": 1.22}, "top_over_its_two_ends_eV": {"r²SCAN": [1.76, 1.24]}, "top_over_the_lowest_form_eV": {"r²SCAN": 1.76}}, {"hop": 3, "between_forms": ["F", "E"], "atoms_that_move_A": [["Mo", 1.4], ["Mo", 1.22], ["Mo", 0.93], ["Mo", 0.92], ["Mo", 0.88], ["Mo", 0.88]], "Mo_at_the_top": {"height_A": 1.61, "neighbours_A": {"Mo": [2.42, 2.51, 2.67, 2.77, 2.79, 2.86, 2.9, 2.92, 2.95]}, "next_atom_beyond_those_A": 3.3, "Voronoi_volume_A3": 16.1, "Bader_charge_e": -0.07}, "top_over_its_two_ends_eV": {"r²SCAN": [0.93, 0.95]}, "top_over_the_lowest_form_eV": {"r²SCAN": 2.04}}], "lowest_route_along_[1-10]": {"hops_in_a_repeat": 3, "repeat_A": {"[1-10]": 4.46, "[33-2]": 0.0}, "highest_hop": 1, "migration_barrier_eV": {"r²SCAN": 0.96, "PBEsol": 0.9, "RPBE": 0.88}}, "lowest_route_along_[33-2]": {"hops_in_a_repeat": 10, "repeat_A": {"[1-10]": 2.23, "[33-2]": 7.39}, "highest_hop": 3, "migration_barrier_eV": {"r²SCAN": 2.04, "PBEsol": 1.92, "RPBE": 1.85}}}], "result": {"in the perfect crystal": {"carried_in_r²SCAN_by": "Al in place of Mo, with one Mo vacancy", "activation_energy_eV": {"r²SCAN": 4.45, "PBEsol": 4.27, "RPBE": 3.99}}, "along [1-10]": {"carried_in_r²SCAN_by": "Al as an interstitial, or on a site beside an interstitial Mo atom", "activation_energy_eV": {"r²SCAN": 1.95, "PBEsol": 1.87, "RPBE": 1.79}}, "along [33-2]": {"carried_in_r²SCAN_by": "Al as an interstitial, or on a site beside an interstitial Mo atom", "activation_energy_eV": {"r²SCAN": 3.03, "PBEsol": 2.89, "RPBE": 2.76}}, "segregation_energy_eV_negative_if_bound": {"r²SCAN": -0.47, "PBEsol": -0.34, "RPBE": -0.38}, "easiest_top_over_the_lowest_state_in_the_perfect_crystal_eV": {"r²SCAN": 1.48, "PBEsol": 1.53, "RPBE": 1.42}, "easiest_direction_less_the_perfect_crystal_eV": {"r²SCAN": -2.5, "PBEsol": -2.4, "RPBE": -2.19}, "agreement": "The methods agree on the sign. In r²SCAN, PBEsol and RPBE the activation energy is lower along the boundary. They span 0.31 eV, or 12% of the largest.", "with_the_segregation_energy_counted": {"about": "That difference plus the segregation energy is the change in the activation energy of the flux of Al, while it's dilute and in equilibrium with the perfect crystal. A strongly bound one soon fills its sites, and then gains less.", "easiest_direction_less_the_perfect_crystal_eV": {"r²SCAN": -2.97, "PBEsol": -2.74, "RPBE": -2.57}, "agreement": "The methods agree on the sign. In r²SCAN, PBEsol and RPBE that flux has a lower activation energy along the boundary. They span 0.40 eV, or 13% of the largest."}, "log10_rates": {"about": "The common logarithm of (kT/h) exp(−E/kT), per second, with that activation energy as E. The prefactor is assumed, and entropies and correlation are left out, so it may be off by a few powers of ten.", "at_100_C": {"easiest direction": {"r²SCAN": -13.4, "PBEsol": -12.4, "RPBE": -11.3, "spread": 2.1}, "perfect crystal": {"r²SCAN": -47.2, "PBEsol": -44.8, "RPBE": -41.0, "spread": 6.2}}, "at_400_C": {"easiest direction": {"r²SCAN": -1.5, "PBEsol": -0.9, "RPBE": -0.3, "spread": 1.2}, "perfect crystal": {"r²SCAN": -20.2, "PBEsol": -18.8, "RPBE": -16.7, "spread": 3.5}}}}, "structures": {"of": "Al as an interstitial, or on a site beside an interstitial Mo atom, at the boundary, relaxed in r²SCAN", "cell_A": [[6.6838, 7.3892, 0.0], [-6.6838, 7.3892, 0.0], [0.0, 0.0, 27.1508]], "boundary_at_z_A": 13.58, "symbols": "Mo Mo Mo Mo Mo Mo Mo Mo Mo Mo Mo Mo Mo Mo Mo Mo Mo Mo Mo Mo Mo Mo Mo Mo Mo Mo Mo Mo Mo Mo Mo Mo Mo Mo Mo Mo Mo Mo Mo Mo Mo Mo Mo Mo Mo Mo Mo Mo Mo Mo Mo Mo Mo Mo Mo Mo Mo Mo Mo Mo Mo Mo Mo Mo Mo Mo Mo Mo Mo Mo Mo Mo Mo Mo Mo Mo Mo Mo Mo Mo Mo Mo Mo Mo Mo Mo Mo Mo Mo Mo Mo Mo Mo Mo Mo Mo Mo Mo Mo Mo Mo Mo Mo Mo Mo Mo Mo Mo Mo Mo Mo Mo Mo Mo Mo Mo Mo Mo Mo Mo Mo Mo Mo Mo Mo Mo Mo Mo Mo Mo Mo Mo Mo Mo Mo Mo Mo Mo Mo Mo Mo Mo Mo Mo Mo Mo Mo Mo Mo Mo Mo Mo Mo Mo Mo Mo Mo Mo Mo Mo Mo Mo Mo Mo Mo Mo Mo Mo Al", "lowest_form_A": [[-1.11, 7.18, 0.16], [-1.11, 4.39, 0.2], [3.34, 1.75, 0.41], [1.11, 6.43, 1.46], [1.11, 3.72, 1.67], [1.11, 1.04, 25.18], [1.11, 3.63, 25.9], [1.11, 6.36, 26.04], [-3.34, 14.56, 0.16], [-3.34, 11.78, 0.2], [1.11, 9.14, 0.41], [-1.11, 13.82, 1.46], [-1.11, 11.11, 1.67], [-1.11, 8.43, 25.18], [-1.11, 11.02, 25.9], [-1.11, 13.75, 26.04], [1.11, 14.56, 0.16], [1.11, 11.78, 0.2], [5.57, 9.14, 0.41], [3.34, 13.82, 1.46], [3.34, 11.11, 1.67], [3.34, 8.43, 25.18], [3.34, 11.02, 25.9], [3.34, 13.75, 26.04], [1.11, 1.14, 2.27], [-1.11, 5.73, 2.74], [3.34, 3.09, 3.08], [3.34, 0.42, 3.64], [1.11, 5.07, 4.14], [1.11, 2.43, 4.55], [-1.11, 7.12, 5.06], [-1.11, 4.43, 5.54], [3.34, 1.77, 5.98], [1.12, 6.47, 6.47], [1.12, 3.77, 6.95], [1.12, 1.11, 7.38], [-1.1, 5.77, 7.91], [3.34, 3.11, 8.38], [3.37, 0.43, 8.8], [1.11, 5.11, 9.31], [1.12, 2.45, 9.75], [-1.11, 7.14, 10.19], [-0.98, 4.41, 11.0], [3.34, 1.75, 11.16], [1.12, 6.56, 11.43], [1.12, 4.8, 13.15], [3.35, 0.34, 13.69], [3.42, 3.02, 13.86], [-1.23, 5.65, 14.16], [1.12, 0.96, 14.95], [1.12, 3.63, 15.4], [1.12, 6.25, 15.89], [3.33, 1.63, 16.37], [-1.13, 4.29, 16.73], [-1.12, 6.96, 17.26], [1.12, 2.29, 17.74], [1.12, 4.96, 18.2], [3.34, 0.26, 18.68], [3.34, 2.96, 19.16], [-1.11, 5.63, 19.61], [1.12, 0.94, 20.09], [1.12, 3.63, 20.57], [1.12, 6.31, 21.06], [3.34, 1.63, 21.53], [-1.11, 4.29, 21.99], [-1.11, 6.97, 22.44], [1.11, 2.31, 22.95], [1.11, 4.93, 23.4], [3.34, 0.3, 23.84], [3.34, 2.97, 24.48], [-1.11, 5.62, 24.78], [-1.11, 8.53, 2.28], [-3.34, 13.12, 2.74], [1.11, 10.48, 3.08], [1.11, 7.81, 3.65], [-1.12, 12.46, 4.14], [-1.11, 9.82, 4.56], [-3.34, 14.51, 5.06], [-3.34, 11.82, 5.54], [1.12, 9.17, 5.97], [-1.12, 13.86, 6.47], [-1.12, 11.16, 6.96], [-1.11, 8.5, 7.42], [-3.35, 13.16, 7.91], [1.12, 10.54, 8.38], [1.11, 7.88, 8.79], [-1.14, 12.5, 9.34], [-1.13, 9.9, 9.81], [-3.34, 14.53, 10.19], [-3.47, 11.8, 11.0], [1.12, 9.27, 11.17], [-1.26, 13.73, 11.58], [-1.14, 11.18, 12.33], [-1.09, 8.48, 12.45], [1.12, 7.63, 13.71], [1.11, 10.33, 13.82], [-3.23, 13.04, 14.16], [-1.11, 8.33, 15.05], [-1.12, 11.0, 15.32], [-1.11, 13.66, 15.85], [1.12, 9.01, 16.37], [-3.32, 11.68, 16.73], [-3.34, 14.35, 17.26], [-1.11, 9.68, 17.76], [-1.11, 12.34, 18.19], [1.12, 7.65, 18.69], [1.12, 10.34, 19.17], [-3.34, 13.02, 19.61], [-1.12, 8.32, 20.09], [-1.11, 11.02, 20.57], [-1.11, 13.7, 21.05], [1.12, 9.02, 21.52], [-3.34, 11.68, 21.99], [-3.34, 14.36, 22.45], [-1.12, 9.69, 22.95], [-1.12, 12.32, 23.4], [1.11, 7.69, 23.84], [1.11, 10.36, 24.48], [-3.34, 13.01, 24.78], [3.34, 8.53, 2.28], [1.11, 13.12, 2.74], [5.57, 10.48, 3.08], [5.57, 7.81, 3.64], [3.34, 12.46, 4.14], [3.34, 9.82, 4.56], [1.11, 14.5, 5.05], [1.11, 11.82, 5.53], [5.57, 9.16, 5.98], [3.35, 13.86, 6.47], [3.35, 11.17, 6.96], [3.34, 8.5, 7.42], [1.12, 13.17, 7.89], [5.57, 10.5, 8.38], [5.55, 7.82, 8.8], [3.37, 12.5, 9.34], [3.36, 9.9, 9.81], [1.12, 14.52, 10.05], [1.12, 11.9, 10.91], [5.58, 9.14, 11.16], [3.49, 13.73, 11.58], [3.36, 11.18, 12.33], [3.32, 8.49, 12.45], [5.57, 7.73, 13.69], [5.5, 10.41, 13.86], [1.12, 12.88, 14.44], [3.35, 8.33, 15.05], [3.35, 11.0, 15.32], [3.34, 13.66, 15.85], [5.58, 9.02, 16.37], [1.12, 11.66, 16.74], [1.12, 14.35, 17.27], [3.34, 9.68, 17.76], [3.34, 12.34, 18.19], [5.57, 7.65, 18.68], [5.57, 10.34, 19.16], [1.12, 13.02, 19.6], [3.34, 8.32, 20.09], [3.34, 11.02, 20.57], [3.34, 13.7, 21.05], [5.57, 9.02, 21.53], [1.11, 11.68, 22.0], [1.11, 14.36, 22.44], [3.34, 9.69, 22.95], [3.34, 12.32, 23.4], [5.57, 7.69, 23.84], [5.57, 10.36, 24.48], [1.12, 13.01, 24.78], [1.12, 2.32, 12.56], [1.11, -0.3, 12.5]], "top_of_the_easiest_route_A": [[-1.11, 7.18, 0.16], [-1.11, 4.39, 0.2], [3.34, 1.75, 0.41], [1.11, 6.43, 1.46], [1.11, 3.72, 1.67], [1.11, 1.04, 25.18], [1.11, 3.63, 25.9], [1.11, 6.36, 26.04], [-3.34, 14.56, 0.16], [-3.34, 11.78, 0.2], [1.11, 9.14, 0.41], [-1.11, 13.82, 1.46], [-1.11, 11.11, 1.67], [-1.11, 8.43, 25.18], [-1.11, 11.02, 25.9], [-1.11, 13.75, 26.04], [1.11, 14.56, 0.16], [1.11, 11.78, 0.2], [5.57, 9.14, 0.41], [3.34, 13.82, 1.46], [3.34, 11.11, 1.67], [3.34, 8.43, 25.18], [3.34, 11.02, 25.9], [3.34, 13.75, 26.04], [1.1, 1.14, 2.27], [-1.13, 5.72, 2.74], [3.32, 3.08, 3.08], [3.31, 0.41, 3.65], [1.08, 5.05, 4.13], [1.07, 2.42, 4.56], [-1.16, 7.1, 5.06], [-1.16, 4.42, 5.53], [3.29, 1.74, 5.98], [1.05, 6.44, 6.46], [1.05, 3.75, 6.94], [1.04, 1.07, 7.42], [-1.19, 5.76, 7.92], [3.26, 3.08, 8.36], [3.25, 0.4, 8.83], [1.02, 5.08, 9.33], [1.03, 2.46, 9.78], [-1.21, 7.09, 10.24], [-1.2, 4.44, 10.88], [3.26, 1.75, 11.16], [1.04, 6.36, 11.57], [1.07, 3.81, 12.3], [1.05, 1.13, 12.46], [3.34, 2.99, 13.76], [-1.21, 5.6, 13.84], [1.17, 0.9, 15.07], [1.16, 3.68, 15.22], [1.18, 6.27, 15.9], [3.42, 1.71, 16.36], [-0.99, 4.3, 16.7], [-1.0, 7.02, 17.31], [1.2, 2.34, 17.74], [1.2, 4.98, 18.17], [3.42, 0.32, 18.73], [3.41, 2.99, 19.15], [-1.04, 5.65, 19.62], [1.18, 0.96, 20.09], [1.18, 3.65, 20.57], [1.17, 6.33, 21.05], [3.39, 1.65, 21.54], [-1.07, 4.31, 21.99], [-1.07, 6.98, 22.45], [1.15, 2.32, 22.95], [1.14, 4.94, 23.4], [3.36, 0.31, 23.85], [3.36, 2.98, 24.49], [-1.1, 5.62, 24.78], [-1.13, 8.52, 2.28], [-3.36, 13.11, 2.74], [1.09, 10.47, 3.08], [1.08, 7.8, 3.64], [-1.15, 12.44, 4.13], [-1.16, 9.8, 4.56], [-3.39, 14.49, 5.05], [-3.39, 11.8, 5.53], [1.06, 9.14, 5.98], [-1.17, 13.84, 6.45], [-1.18, 11.13, 6.94], [-1.19, 8.45, 7.42], [-3.42, 13.14, 7.88], [1.04, 10.48, 8.36], [1.03, 7.8, 8.82], [-1.22, 12.46, 9.27], [-1.21, 9.8, 9.77], [-3.48, 14.52, 10.17], [-3.44, 11.8, 10.84], [1.02, 9.15, 11.17], [-1.42, 13.82, 11.46], [-1.24, 11.06, 12.23], [-1.18, 8.39, 12.47], [1.09, 7.56, 13.74], [1.11, 10.32, 13.78], [-3.21, 13.01, 13.93], [-1.05, 8.38, 15.06], [-1.02, 11.1, 15.23], [-1.01, 13.67, 15.86], [1.19, 9.05, 16.35], [-3.26, 11.71, 16.64], [-3.25, 14.36, 17.24], [-1.04, 9.74, 17.75], [-1.04, 12.38, 18.17], [1.19, 7.69, 18.69], [1.18, 10.37, 19.15], [-3.27, 13.03, 19.59], [-1.05, 8.36, 20.1], [-1.06, 11.04, 20.57], [-1.06, 13.72, 21.04], [1.16, 9.03, 21.54], [-3.3, 11.7, 21.99], [-3.3, 14.37, 22.44], [-1.08, 9.71, 22.95], [-1.09, 12.33, 23.4], [1.14, 7.7, 23.84], [1.13, 10.37, 24.49], [-3.33, 13.01, 24.77], [3.32, 8.52, 2.27], [1.1, 13.11, 2.74], [5.55, 10.47, 3.08], [5.54, 7.8, 3.64], [3.31, 12.44, 4.14], [3.3, 9.81, 4.55], [1.07, 14.49, 5.05], [1.06, 11.8, 5.53], [5.51, 9.14, 5.97], [3.28, 13.83, 6.47], [3.28, 11.15, 6.95], [3.27, 8.47, 7.4], [1.04, 13.15, 7.9], [5.5, 10.49, 8.36], [5.49, 7.82, 8.8], [3.26, 12.48, 9.34], [3.26, 9.86, 9.77], [1.0, 14.5, 10.22], [1.0, 11.79, 10.76], [5.47, 9.21, 11.16], [3.24, 13.76, 11.62], [3.25, 11.18, 12.32], [3.24, 8.45, 12.43], [5.52, 7.76, 13.74], [5.57, 10.43, 13.78], [0.33, 13.2, 12.91], [3.37, 8.33, 15.03], [3.5, 10.96, 15.38], [3.6, 13.74, 16.07], [5.67, 9.03, 16.37], [1.23, 11.68, 16.79], [1.21, 14.36, 17.29], [3.44, 9.7, 17.77], [3.44, 12.36, 18.25], [5.65, 7.68, 18.69], [5.65, 10.36, 19.16], [1.19, 13.04, 19.63], [3.4, 8.34, 20.08], [3.4, 11.03, 20.58], [3.4, 13.72, 21.06], [5.62, 9.03, 21.53], [1.16, 11.7, 21.99], [1.15, 14.38, 22.45], [3.38, 9.7, 22.95], [3.37, 12.33, 23.4], [5.59, 7.7, 23.84], [5.58, 10.36, 24.48], [1.13, 13.01, 24.78], [3.34, 0.26, 13.76], [2.0, -1.98, 14.5]]}, "run_times": ["search for forms and paths on the learned potential PET-MAD, 33 runs (127 to 169 atoms): 2 to 2,615 s each on 8 vCPUs (AMD EPYC, Intel Xeon).", "search for forms and paths on the learned potential PET-MAD, 2 runs (167 to 169 atoms): 2,294 to 7,749 s each on 16 vCPUs (AMD EPYC, Intel Xeon).", "force constants on the learned potential PET-MAD, from which DFT's optimiser starts, 28 runs (167 to 169 atoms): 33 to 294 s each on 8 vCPUs (AMD EPYC, Intel Xeon).", "r²SCAN relaxations of forms, paths and saddles in the DFT code, 37 runs (167 to 169 atoms): 15 to 190 s each on one H100.", "r²SCAN single point, with a search for lower electronic states, in the DFT code, 26 runs (127 to 169 atoms): 33 to 65 s each on one H100.", "PBEsol stresses of the perfect crystal, for its lattice, in the DFT code (1 atoms): 5 s on 16 vCPUs (AMD EPYC).", "PBEsol single point, with a search for lower electronic states, in the DFT code, 11 runs (127 to 169 atoms): 22 to 31 s each on one H100.", "RPBE stresses of the perfect crystal, for its lattice, in the DFT code (1 atoms): 4 s on 16 vCPUs (AMD EPYC).", "RPBE single point, with a search for lower electronic states, in the DFT code, 11 runs (127 to 169 atoms): 17 to 36 s each on one H100.", "r²SCAN single point, with a search for lower electronic states, in the DFT code (168 atoms): 50 s on one H200.", "PBEsol single point, with a search for lower electronic states, in the DFT code (168 atoms): 21 s on one H200.", "RPBE single point, with a search for lower electronic states, in the DFT code (168 atoms): 23 s on one H200.", "r²SCAN relaxations of forms, paths and saddles in the DFT code, 17 runs (127 to 128 atoms): 147 to 1,316 s each on 8 vCPUs (AMD EPYC, AMD EPYC 9755, Intel Xeon).", "r²SCAN single point, with a search for lower electronic states, in the DFT code (128 atoms): 265 s on 16 vCPUs (AMD EPYC).", "PBEsol single point, with a search for lower electronic states, in the DFT code (128 atoms): 143 s on 16 vCPUs (AMD EPYC).", "RPBE single point, with a search for lower electronic states, in the DFT code (128 atoms): 108 s on 16 vCPUs (AMD EPYC)."]}